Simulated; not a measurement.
{"material": "P-1 In₄Sn₃O₁₂(001) on I4/mcm CsN₃(110)", "family": "junctions of semiconductors and insulators", "design": {"substrate": "CsN3", "film": "In4Sn3O12", "fit": 1}, "method": "One abrupt interface between two stoichiometric slabs in vacuum, at 0 K, with the film strained to the substrate. Indices are on the axes of each space group's standard setting. Each crystal was relaxed beforehand in r²SCAN+rVV10 in VASP. The learned potential PET-MAD ranked its faces and endings, and with D3 chose the arrangement, and but for magnetic metals and some other magnets set the film's thinning and inner displacements and each slab's far face, which DFT holds as they are. r²SCAN+rVV10 in our DFT code (PAW, 480 eV, dipole correction) relaxed up to 6 Å on each side of the interface, and the same atoms of each slab alone, for up to three pairs of endings. The values are those of the pair with the highest work of separation less the cost of its two cuts, which is the potential's less what the bare slabs gain in DFT. Band edges are those of the unstrained bulk crystals in HSE06, plus any spin–orbit shift from r²SCAN in VASP, lined up by the atoms' potentials in each slab's middle, and followed to the interface along any field there.", "check_against_measurements": {"summary": "The valence offsets were compared with published measurements on 103 pairs, whatever face was measured, and the conduction offsets on 40, many of them derived from measured gaps. They were 0.91 and 0.93 eV off (root mean square). Half of the valence offsets were within 0.38 eV, but 19 missed by over 1 eV, and the worst by 3.9 eV. Sorted afterwards, those with a face that is said to be made neutral by a partly filled plane, or with a warning of a field, did no better than predicting no change, and those with a gap of over 6 eV were about 1.2 eV off. The work and the dipole are unchecked. About a fifth of the library was added after this comparison: most of its magnets, ordered alloys and semimetals, every crystal of over 24 atoms, and those with Pr, Nd or a noble gas.", "properties": {"valence offset": {"bar": "missed, with a mean error in a change of 0.92 eV, against a bar of 0.35 and 1.76 for predicting no change", "least_change_taken_as_resolved": "0.95 eV"}, "conduction offset": {"bar": "missed, with a mean error in a change of 0.70 eV, against a bar of 0.35 and 1.42 for predicting no change", "least_change_taken_as_resolved": "0.95 eV"}}}, "known_limit": "Our DFT code often warns that a k-mesh, which is shifted off Γ, lacks the crystal's symmetry. For 107 bulk crystals with that warning, the HSE06 gaps were within 0.1 eV of VASP's. Its effect on the slabs is untested.", "warnings": ["Only those faces of In₄Sn₃O₁₂ that have small cells were tried, so it may have one of lower energy.", "In₄Sn₃O₁₂ is an ordered cell, which stands for a crystal whose mixed atoms are usually disordered.", "Nothing tests how far the two crystals would react in time, or whether this interface could be grown. Other faces, endings or oxygen contents can give very different values."], "caution": "Some of these results are doubtful; see the notes after them.", "substrate": {"formula": "CsN3", "space_group": "I4/mcm", "lattice_lengths_A": [6.496, 6.496, 7.977], "face": "(110)", "cells_in_the_ending": 1, "outer_planes_before_relaxing": "Cs, N at 1.1 Å, N₄ at 2.3 Å (the cut goes through a plane of Cs₂, and leaves it partly filled, with Cs)", "on_the_relaxed_bare_face": "each element's outermost atom lies at a depth of 0.0 Å for Cs and 0.7 Å for N", "hse06_gap_eV": 5.4, "r2scan_rvv10_gap_without_spin_orbit_coupling_eV": 4.51, "spin_orbit_coupling_included": true, "bare_ionisation_energy_eV": 4.05, "bare_electron_affinity_eV": -1.35}, "film": {"formula": "In4Sn3O12", "space_group": "P-1", "lattice_lengths_A": [6.178, 6.266, 12.492], "face": "(001)", "cells_in_the_ending": 1, "outer_planes_before_relaxing": "InO, O at 0.5 Å, SnO at 1.3 Å, InO₂ at 1.9 Å (the cut goes through a plane of InO₂, and leaves it partly filled, with InO)", "on_the_relaxed_bare_face": "each element's outermost atom lies at a depth of 0.0 Å for O, 0.6 Å for In and 1.5 Å for Sn", "note": "The lattice lengths are the unstrained crystal's, and the bare levels the strained film's.", "hse06_gap_eV": 2.78, "r2scan_rvv10_gap_without_spin_orbit_coupling_eV": 1.78, "spin_orbit_coupling_included": true, "bare_ionisation_energy_eV": 8.51, "bare_electron_affinity_eV": 5.73}, "fit": "1 cell of In₄Sn₃O₁₂(001) on 1 of CsN₃(110), with [100] along [1-1-1], in 36.6 Å² and 108 atoms; the film is strained by −0.8% and −3.3% in the plane and +2.6% along its normal", "values": {"valence_offset_eV": -1.02, "conduction_offset_eV": -3.64, "work_of_separation_J_per_m2": 0.88, "shortest_distance_across_A": 2.22, "interface_dipole_eV": 3.44, "alignment": "staggered (type II), with the lower conduction edge in In₄Sn₃O₁₂ and the higher valence edge in CsN₃"}, "standard_errors": {}, "definitions": {"valence_offset_eV": "The film's valence edge less the substrate's.", "conduction_offset_eV": "The film's conduction edge less the substrate's.", "work_of_separation_J_per_m2": "The energy to part the interface into two relaxed slabs, with the film still strained.", "shortest_distance_across_A": "The shortest distance between an atom of the substrate and one of the film.", "interface_dipole_eV": "How far joining raises the film's levels against the substrate's, from where a common vacuum level puts them."}, "search": ["the learned potential PET-MAD, with D3's dispersion, relaxed 48 placings of 3 pairs of endings, and has a work of separation of 0.84 J/m² for this one", "CsN₃ ends, before relaxing and in one cell of its face, in Cs, N at 1.1 Å, N₄ at 2.3 Å (the cut goes through a plane of Cs₂, and leaves it partly filled, with Cs)", "In₄Sn₃O₁₂ ends, before relaxing and in one cell of its face, in InO, O at 0.5 Å, SnO at 1.3 Å, InO₂ at 1.9 Å (the cut goes through a plane of InO₂, and leaves it partly filled, with InO)"], "other_endings": ["in the same DFT with In₄Sn₃O₁₂ ending in SnO₂, InO at 0.6 Å, O at 1.4 Å, InO at 1.9 Å, which ranks 0.09 J/m² behind: valence offset −0.60 eV, conduction offset −3.23 eV, dipole +3.65 eV and work of separation 0.72 J/m², with a bare ionisation energy of 8.30 eV for In₄Sn₃O₁₂ and In–N nearest across (its joined cell's furthest atom, of N, moved 1.11 Å)", "in the same DFT with In₄Sn₃O₁₂ ending in InO₂, SnO at 0.7 Å, O at 1.5 Å, InO at 1.9 Å, which ranks 0.14 J/m² behind: valence offset −0.49 eV, conduction offset −3.11 eV, dipole +3.81 eV and work of separation 0.83 J/m², with a bare ionisation energy of 8.35 eV for In₄Sn₃O₁₂ and In–N nearest across (its joined cell's furthest atom, of Cs, moved 1.08 Å)"], "bonding": "shortest distance across 2.22 Å (In–N, the film's atom first); contacts within 1.17 times their covalent radii and 0.7 Å of both atoms' shortest: In–N 2.7 per nm² at 2.22 Å, O–Cs 5.5 per nm² at 2.88–3.01 Å", "structure": {"cell_A": [[6.084, 0.0, 0.0], [-0.854, 6.023, 0.0], [0.0, 0.0, 57.6]], "symbols": "Cs N N N N N N Cs Cs N N N N N N Cs Cs N N N N N N Cs Cs N N N N N N Cs O Sn O O In O In O Sn O O O O Sn O In O In O O Sn O O In O O Sn In O O O O In Sn O O In O O Sn O O In O In O Sn O O O O Sn O In O In O O Sn O O In O O Sn In O O O O In Sn O O In O", "substrate_atoms": 32, "positions_from_the_learned_potential_A": [[1.32, 1.48, 6.91], [0.86, 4.48, 7.7], [0.86, 4.5, 8.88], [4.36, 1.51, 9.04], [3.36, 2.14, 9.04], [5.35, 0.88, 9.04], [0.87, 4.51, 10.06], [3.91, 4.52, 11.21], [1.3, 1.51, 11.39], [4.35, 1.51, 12.43], [4.35, 1.51, 13.62], [0.88, 4.52, 13.62], [-0.01, 5.29, 13.62], [1.77, 3.74, 13.62], [4.35, 1.51, 14.8], [1.31, 1.51, 15.91], [3.92, 4.52, 15.91], [0.88, 4.52, 17.03], [0.88, 4.52, 18.21], [4.35, 1.51, 18.21], [3.46, 2.28, 18.21], [5.24, 0.73, 18.21], [0.88, 4.52, 19.39], [3.88, 4.55, 20.52], [1.39, 1.47, 20.66], [4.61, 1.78, 22.13], [4.74, 1.91, 23.28], [0.72, 4.5, 22.65], [-0.19, 5.24, 22.69], [1.64, 3.77, 22.6], [4.8, 2.02, 24.45], [3.45, 5.02, 24.74], [4.18, 4.3, 50.69], [5.14, 0.02, 49.92], [5.69, 1.9, 49.75], [3.24, 0.68, 49.86], [3.44, 2.77, 49.46], [1.58, 3.72, 49.09], [1.43, 5.61, 48.26], [-0.72, 5.82, 48.23], [0.42, 2.47, 47.86], [4.54, 3.17, 47.67], [2.21, 1.62, 47.58], [2.96, 5.69, 46.73], [0.63, 4.21, 46.6], [4.77, 4.9, 46.45], [5.86, 1.49, 46.05], [3.71, 1.72, 46.03], [3.59, 3.62, 45.18], [1.76, 4.74, 44.88], [2.42, 0.82, 44.64], [-0.68, 5.35, 44.53], [0.54, 1.28, 44.07], [0.79, 3.25, 43.69], [4.71, 1.64, 43.4], [4.6, 3.8, 43.25], [2.78, 4.98, 42.92], [1.35, 1.04, 42.16], [3.42, 0.76, 42.05], [1.47, 3.58, 41.61], [3.33, 2.75, 41.38], [-0.55, 4.23, 41.42], [1.79, 5.48, 40.48], [4.85, 0.93, 40.52], [0.63, 0.1, 40.29], [4.76, 2.92, 39.84], [0.74, 2.64, 39.74], [4.55, 4.73, 38.97], [2.73, 5.9, 38.65], [3.46, 2.04, 38.5], [1.3, 0.42, 38.2], [1.55, 2.4, 37.82], [1.92, 4.35, 37.37], [-0.33, 2.85, 37.27], [-0.52, 4.96, 37.02], [4.57, 0.07, 36.7], [4.45, 1.96, 35.89], [2.3, 2.18, 35.87], [2.54, 4.8, 35.4], [0.59, 5.5, 35.29], [4.36, 4.01, 35.22], [-0.16, 2.02, 34.28], [3.61, 0.53, 34.21], [1.66, 1.24, 34.1], [1.9, 3.84, 33.64], [-0.25, 4.07, 33.62], [-0.37, 5.96, 32.8], [4.72, 1.07, 32.48], [4.53, 3.18, 32.24], [2.28, 1.68, 32.14], [2.64, 3.64, 31.71], [2.93, 5.59, 31.25], [0.74, 4.04, 31.1], [1.46, 0.16, 30.87], [5.68, 1.28, 30.49], [3.47, 3.21, 29.84], [5.49, 3.16, 29.87], [3.53, 5.93, 29.1], [-0.68, 5.08, 29.02], [2.37, 0.53, 29.04], [4.52, 1.58, 27.68], [0.7, 3.1, 28.33], [2.66, 2.46, 27.98], [0.77, 5.25, 27.5], [2.72, 4.62, 27.49], [1.56, 1.08, 26.54], [-0.12, 2.29, 26.4], [0.01, 4.29, 25.94]], "relaxed_positions_A": [[1.32, 1.48, 6.91], [0.86, 4.48, 7.7], [0.86, 4.5, 8.88], [4.36, 1.51, 9.04], [3.36, 2.14, 9.04], [5.35, 0.88, 9.04], [0.87, 4.51, 10.06], [3.91, 4.52, 11.21], [1.3, 1.51, 11.39], [4.35, 1.51, 12.43], [4.35, 1.51, 13.62], [0.88, 4.52, 13.62], [-0.01, 5.29, 13.62], [1.77, 3.74, 13.62], [4.35, 1.51, 14.8], [1.31, 1.51, 15.91], [3.92, 4.52, 15.91], [0.88, 4.52, 17.03], [0.88, 4.52, 18.21], [4.35, 1.51, 18.21], [3.46, 2.28, 18.21], [5.24, 0.73, 18.21], [0.88, 4.52, 19.39], [3.87, 4.52, 20.48], [1.37, 1.45, 20.62], [4.64, 1.82, 22.22], [4.75, 1.91, 23.37], [0.68, 4.47, 22.63], [-0.2, 5.24, 22.65], [1.58, 3.7, 22.6], [4.77, 1.96, 24.55], [3.45, 4.95, 24.65], [4.15, 4.31, 50.65], [5.11, 0.03, 49.89], [5.66, 1.91, 49.72], [3.22, 0.69, 49.83], [3.41, 2.78, 49.42], [1.55, 3.73, 49.06], [1.4, 5.62, 48.22], [-0.74, 5.82, 48.2], [0.4, 2.48, 47.83], [4.52, 3.18, 47.64], [2.18, 1.63, 47.55], [2.94, 5.7, 46.7], [0.6, 4.22, 46.57], [4.74, 4.91, 46.42], [5.84, 1.5, 46.02], [3.68, 1.73, 46.0], [3.56, 3.63, 45.15], [1.74, 4.75, 44.85], [2.39, 0.83, 44.61], [-0.71, 5.36, 44.5], [0.51, 1.29, 44.04], [0.76, 3.26, 43.66], [4.69, 1.65, 43.37], [4.57, 3.81, 43.22], [2.75, 4.99, 42.89], [1.33, 1.05, 42.13], [3.39, 0.77, 42.02], [1.44, 3.59, 41.58], [3.3, 2.76, 41.35], [-0.58, 4.24, 41.38], [1.76, 5.48, 40.45], [4.82, 0.94, 40.49], [0.6, 0.11, 40.26], [4.73, 2.93, 39.81], [0.71, 2.65, 39.71], [4.52, 4.74, 38.94], [2.7, 5.91, 38.61], [3.43, 2.05, 38.47], [1.28, 0.43, 38.17], [1.52, 2.41, 37.79], [1.9, 4.36, 37.33], [-0.36, 2.86, 37.23], [-0.55, 4.97, 36.99], [4.54, 0.08, 36.67], [4.42, 1.97, 35.85], [2.27, 2.19, 35.83], [2.51, 4.8, 35.37], [0.57, 5.51, 35.25], [4.34, 4.02, 35.19], [-0.19, 2.03, 34.25], [3.58, 0.54, 34.18], [1.63, 1.25, 34.07], [1.88, 3.85, 33.61], [-0.28, 4.08, 33.58], [-0.4, 5.97, 32.77], [4.7, 1.08, 32.45], [4.5, 3.18, 32.21], [2.25, 1.69, 32.1], [2.62, 3.65, 31.67], [2.9, 5.6, 31.23], [0.71, 4.02, 31.05], [1.45, 0.16, 30.83], [5.68, 1.28, 30.46], [3.47, 3.28, 29.81], [5.49, 3.14, 29.75], [3.55, 5.93, 29.09], [-0.66, 5.1, 28.96], [2.39, 0.57, 29.01], [4.63, 1.74, 27.81], [0.78, 3.16, 28.28], [2.7, 2.51, 27.94], [0.81, 5.31, 27.46], [2.77, 4.69, 27.43], [1.63, 1.14, 26.51], [-0.07, 2.34, 26.36], [0.03, 4.34, 25.92]], "largest_force_eV_per_A": 0.069}, "notes_on_the_results": {"warnings": ["CsN₃'s bare levels, and so the dipole, are those of its partly filled plane, and may be far from a real surface's. So may the line-up, where the crystals hardly bond.", "In₄Sn₃O₁₂'s bare levels, and so the dipole, are those of its partly filled plane, and may be far from a real surface's. So may the line-up, where the crystals hardly bond."]}, "run_times": ["structure search with the learned potential PET-MAD and D3 (108 atoms): 514 s on 16 vCPUs (AMD EPYC).", "r²SCAN+rVV10 potentials and edges of a bulk crystal in our DFT code, 2 runs (8 to 38 atoms): 6 to 14 s each on 16 vCPUs (AMD EPYC).", "HSE06 band edges of a bulk crystal in our DFT code (8 atoms): 7 s on 16 vCPUs (AMD EPYC).", "HSE06 band edges of a bulk crystal in our DFT code (38 atoms): 17 s on 60 vCPUs (AMD EPYC).", "r²SCAN+rVV10 relaxation of a slab in our DFT code, 7 runs (32 to 108 atoms): 54 to 1,384 s each on 16 vCPUs (AMD EPYC, Intel Xeon).", "r²SCAN+rVV10 single point of a slab in our DFT code, 7 runs (32 to 108 atoms): 11 to 182 s each on 16 vCPUs (AMD EPYC, Intel Xeon)."]}